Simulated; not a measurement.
{"formula": "Sr3Pd4Al7", "space_group": "C2/m", "property": "plasma frequency and Fermi velocity", "method": {"name": "r²SCAN", "program": "The DFT code and BoltzTraP2 26.3.1", "known_error": "In our tests on 28 metals, its plasma frequencies missed the measured ones by 13% in the median and were mostly too high, most of all in the magnets Fe and FeSn, at 1.7 and 2.6 times the measured."}, "notes": ["BoltzTraP2 interpolated the bands from 4222 irreducible k-points. The sums over the Fermi surface are at 300 K, without spin–orbit coupling. The plasma frequency is Drude's, unscreened. All electrons are taken to have one mean free path λ, which isn't calculated. Correlations that make electrons heavier are left out."], "caution": "The crystal's structure or ground state is in some doubt; see the notes after the results.", "values": {"plasma_frequency_eV": 3.58, "rms_fermi_velocity_1e5_m_per_s": 4.99, "resistivity_times_mean_free_path_1e-16_ohm_m2": 21.2, "lowest_plasma_frequency_eV": 2.75, "highest_plasma_frequency_eV": 4.28, "resistivity_times_mean_free_path_along_best_axis_1e-16_ohm_m2": 15.3, "resistivity_times_mean_free_path_along_worst_axis_1e-16_ohm_m2": 30.4}, "structure": {"cell": {"a": 16.463, "b": 4.346, "c": 10.522, "beta": 127.95}, "sites": [["Sr", "2a", 0, 0, 0], ["Sr", "4i", 0.2921, 0, 0.301], ["Pd", "4i", 0.1097, 0, 0.8224], ["Pd", "4i", 0.3188, 0, 0.62], ["Al", "2c", 0, 0, 0.5], ["Al", "4i", 0.1171, 0, 0.3989], ["Al", "4i", 0.3091, 0, 1.0036], ["Al", "4i", 0.504, 0, 0.7074]], "relaxed_in": "r²SCAN", "starting_structure": "a guess, made by putting other elements into a known structure and scaling its cell"}, "ground_state": {"method": "r²SCAN", "program": "dft", "energy_above_hull_meV_per_atom": 78, "magnetic_order": "none"}, "notes_on_the_results": {"notes": ["The plasma frequency is 4.28 eV along b, 3.54 at 10° from the normal to the bc plane and 2.75 at 10° from c, with a root mean square of 3.58. On their own k-mesh, these sums have 0.42 states per eV and atom at the Fermi level.", "The resistivity times λ is 15.3 × 10⁻¹⁶ Ω m² along b, 23.2 normal to the bc plane and 30.4 along c, with a harmonic mean of 21.2.", "The remaining notes are on the crystal's structure and ground state.", "The crystal's relaxation moved far from the starting structure."]}, "run_times": {"this_property": ["r²SCAN single point with band energies, 13 runs (14 atoms, 160 k-points): from 15 s (bands at 85 k-points) to 40 s (bands at 1,055 k-points) on 16 vCPUs (AMD EPYC), summing to 6.0 min.", "BoltzTraP2, band interpolation and Boltzmann transport, 4 runs (14 atoms, 8 bands): from 3 s (85 irreducible k-points) to 16 s (1,412 irreducible k-points) on 4 vCPUs (AMD EPYC), summing to 29 s.", "BoltzTraP2, band interpolation and Boltzmann transport (14 atoms, 8 bands, 4,222 irreducible k-points): 44 s on 32 vCPUs (AMD EPYC).", "Together these used 2.0 vCPU-hours."]}}